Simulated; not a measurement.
{"series": "Core-level shifts of the host's atoms around a guest on a site of O next to Cl on a site of O in β-Ga₂O₃", "what_changes": "the guest and the charge, and with them at times the shape or the kind of site", "about": "These values are gathered from the members' own records, and the series may have further members that aren't given here. A pair of members is compared in the methods that have both. The methods disagree on it if two put it in opposite orders, each by more than any stated margin, and it's otherwise too close to tell if one is within that margin. Signs are counted likewise. A percentage is null where the mean size is within the margin. Agreement between methods doesn't show that they're right.", "quantities": [{"quantity": "the Ga 2p shift of the defect's own Ga, or else of the one whose bonds it changes most, or if our count of bonds finds none, of the one within 5.5 Å that has the largest initial-state shift, against its own site in the perfect crystal (or, if it's on none, the mean of the sites), in eV", "methods_and_checks": ["Each is a ΔSCF shift in VASP, with a whole core hole, on r²SCAN's structure in a cell of 170 sites, and is positive for a higher binding energy. A small v is a vacancy. This method missed its lab check: r²SCAN's shifts of hosts' atoms were a mean 56% off those measured for the same bonds at surfaces, at interfaces and in films, mostly too large at charged defects and too small at neutral ones, and its shifts of guests were 89% off. That of Si–H in silicon had the wrong sign, and no metal's line was checked."], "members": [{"member": "C_O–Cl_O(+1)", "note": "The Ga is on or near a site of its own, 1.9 Å from the nearest part of the defect, and has 4 O at 1.93 to 2.32 Å, 1 C at 1.95 Å and 1 Cl at 2.42 Å. The site of O that holds Cl is of kind 3 of 3, which has 3 Ga at 1.84 to 1.94 Å in the perfect crystal. The site of O that holds C is of kind 2 of 3, which has 3 Ga at 1.84 to 1.94 Å in the perfect crystal.", "r²SCAN": 0.16, "HSE06": 0.14, "PBEsol": 0.16}, {"member": "C_O–Cl_O(-1)", "note": "The Ga is on or near a site of its own, 1.9 Å from the nearest part of the defect, and has 1 C at 1.95 Å, 4 O at 1.98 to 2.09 Å and 1 Cl at 2.50 Å. The site of O that holds C is of kind 1 of 3, which has 4 Ga at 1.87 to 2.07 Å in the perfect crystal. The site of O that holds Cl is of kind 3 of 3, which has 3 Ga at 1.84 to 1.94 Å in the perfect crystal.", "r²SCAN": -1.02, "HSE06": -1.07, "PBEsol": -0.95}], "agreement": {"margin": 0.1, "all methods": {"on_each_member's_sign": {"agree": 2, "disagree": 0}, "on_each_pair's_order": {"agree": 1, "disagree": 0}}, "HSE06 against r²SCAN": {"on_each_member's_sign": {"agree": 2, "disagree": 0}, "on_each_pair's_order": {"agree": 1, "disagree": 0}, "mean_difference": -0.035, "mean_absolute_difference_as_percent_of_the_mean_size": 5.9, "mean_absolute_difference_in_changes_between_members_as_percent_of_their_mean_size": 2.5}, "PBEsol against r²SCAN": {"on_each_member's_sign": {"agree": 2, "disagree": 0}, "on_each_pair's_order": {"agree": 1, "disagree": 0}, "mean_difference": 0.035, "mean_absolute_difference_as_percent_of_the_mean_size": 5.9, "mean_absolute_difference_in_changes_between_members_as_percent_of_their_mean_size": 5.9}}}]}